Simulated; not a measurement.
{"material": "R-3m Pt₂Te₃(0001) on P-3m1 SnSe₂(0001)", "family": "metals on semiconductors and insulators", "design": {"substrate": "SnSe2", "film": "Pt2Te3", "fit": 1}, "method": "One abrupt interface between two stoichiometric slabs in vacuum, at 0 K, with the film strained to the substrate. Indices are on the axes of each space group's standard setting. Each crystal was relaxed beforehand in r²SCAN+rVV10 in VASP. The learned potential PET-MAD ranked its faces and endings, and with D3 chose the arrangement, and but for magnetic metals and some other magnets set the film's thinning and inner displacements and each slab's far face, which DFT holds as they are. r²SCAN+rVV10 in our DFT code (PAW, 480 eV, dipole correction) relaxed up to 6 Å on each side of the interface, and the same atoms of each slab alone, for up to three pairs of endings. The values are those of the pair with the highest work of separation less the cost of its two cuts, which is the potential's less what the bare slabs gain in DFT. Band edges are those of the unstrained bulk crystals in HSE06, plus any spin–orbit shift from r²SCAN in VASP, lined up by the atoms' potentials in each slab's middle, and followed to the interface along any field there.", "check_against_measurements": {"summary": "The barriers were compared with published measurements on 249 pairs, whatever face was measured and with a pair's two barriers related by its measured gap, and were 0.45 eV off for electrons and 0.53 for holes (root mean square), with the largest misses on wide gaps. Their differences between two substrates under one metal beat predicting none, though for electrons only narrowly without the gaps of over 5 eV, but those between two metals on one substrate didn't: they were 0.44 eV off against 0.38, though 70% of those measured at 0.2 eV or more had the right sign. The works were compared with those of 62 pairs, mostly from liquid drops on ceramics or glass and then raised by 28% (the median by which the solid metals' calculated surface energies exceed their liquids' measured surface tensions), and were 0.76 J/m² too high on average, most of all on nitrides, SiC and diamond, and their differences were worse than predicting none (1.04 against 0.54 J/m²). The dipole is unchecked. Where two metals' barriers were calculated to differ by 0.65 eV or more, the measured difference was typically a third of that, so a ranking of metals is the calculation's, and may not hold in real contacts. The 25 electron barriers that were calculated at 0.6 eV or less, with 1.5 eV or more for holes, were 0.5 eV too low on average. About a fifth of the library was added after this comparison: most of its magnets, ordered alloys and semimetals, every crystal of over 24 atoms, and those with Pr, Nd or a noble gas. Eleven electron barriers with those metals, seven of them Cr's, were then 0.77 eV off, or 0.43 without Cr on BN, which was 2.2 eV too low. Three more were stopped unfinished.", "properties": {"electron barrier": {"bar": "missed, with an error in a change of substrate of 0.63 eV, against a bar of 0.40 and 1.31 for predicting no change", "least_change_taken_as_resolved": "0.65 eV"}, "hole barrier": {"bar": "missed, with an error in a change of substrate of 0.80 eV, against a bar of 0.40 and 1.71 for predicting no change", "least_change_taken_as_resolved": "0.8 eV"}}, "failed": {"a barrier's change between two metals on one substrate": "an error of 0.44 eV, against a bar of 0.40 and 0.38 for predicting no change", "work of separation": "an error in a change of 1.04 J/m², against a bar of 0.45 and 0.54 for predicting no change"}}, "known_limit": "Against measurements of liquid metals on crystals with a gap, this method's works of separation did worse than predicting no change. They are those of ideal, clean faces, and can be many times the measured ones, above all on diamond, SiC and nitrides.", "warnings": ["Nothing tests how far the two crystals would react in time, or whether this interface could be grown. Other faces, endings or oxygen contents can give very different values."], "caution": "Some of these results are doubtful; see the notes after them.", "substrate": {"formula": "SnSe2", "space_group": "P-3m1", "lattice_lengths_A": [3.835, 3.835, 6.22], "face": "(0001)", "cells_in_the_ending": 1, "outer_planes_before_relaxing": "Se, Sn at 1.6 Å", "on_the_relaxed_bare_face": "each element's outermost atom lies at a depth of 0.0 Å for Se and 1.6 Å for Sn", "hse06_gap_eV": 1.27, "r2scan_rvv10_gap_without_spin_orbit_coupling_eV": 0.89, "spin_orbit_coupling_included": true, "bare_ionisation_energy_eV": 6.44, "bare_electron_affinity_eV": 5.17}, "film": {"formula": "Pt2Te3", "space_group": "R-3m", "lattice_lengths_A": [4.014, 4.014, 51.778], "face": "(0001)", "cells_in_the_ending": 1, "outer_planes_before_relaxing": "Te, Pt at 1.4 Å, Te at 2.7 Å", "on_the_relaxed_bare_face": "each element's outermost atom lies at a depth of 0.0 Å for Te and 1.5 Å for Pt", "note": "The lattice lengths are the unstrained crystal's, and the bare levels the strained film's.", "bare_work_function_eV": 4.57}, "fit": "1 cell of Pt₂Te₃(0001) on 1 of SnSe₂(0001), with [11-20] along [11-20], in 12.7 Å² and 22 atoms; the film is strained by −4.5% and −4.5% in the plane and +7.3% along its normal", "values": {"electron_barrier_eV": 0.43, "hole_barrier_eV": 0.84, "work_of_separation_J_per_m2": 0.34, "shortest_distance_across_A": 3.73, "interface_dipole_eV": -1.04}, "standard_errors": {}, "definitions": {"electron_barrier_eV": "The substrate's conduction edge less the Fermi level.", "hole_barrier_eV": "The Fermi level less the substrate's valence edge.", "work_of_separation_J_per_m2": "The energy to part the interface into two relaxed slabs, with the film still strained.", "shortest_distance_across_A": "The shortest distance between an atom of the substrate and one of the film.", "interface_dipole_eV": "How far joining raises the film's levels against the substrate's, from where a common vacuum level puts them."}, "search": ["the learned potential PET-MAD, with D3's dispersion, relaxed 32 placings, and has a work of separation of 0.46 J/m² for this one", "SnSe₂ ends, before relaxing and in one cell of its face, in Se, Sn at 1.6 Å", "Pt₂Te₃ ends, before relaxing and in one cell of its face, in Te, Pt at 1.4 Å, Te at 2.7 Å"], "other_endings": [], "bonding": "shortest distance across 3.73 Å (Te–Se, the film's atom first); contacts within 1.17 times their covalent radii and 0.7 Å of both atoms' shortest: none", "structure": {"cell_A": [[3.834, 0.0, 0.0], [-1.917, 3.321, 0.0], [0.0, 0.0, 53.76]], "symbols": "Se Sn Se Se Sn Se Se Sn Se Se Sn Se Te Pt Te Te Pt Pt Te Te Pt Te", "substrate_atoms": 12, "positions_from_the_learned_potential_A": [[1.92, 1.11, 6.61], [0.01, 0.0, 8.18], [0.0, 2.22, 9.75], [1.92, 1.11, 12.78], [0.0, 0.0, 14.36], [0.0, 2.21, 15.94], [1.92, 1.11, 19.0], [0.0, 0.0, 20.58], [0.0, 2.21, 22.16], [0.07, 0.02, 25.22], [0.08, 2.23, 26.78], [2.0, 1.12, 28.38], [0.13, 2.22, 47.15], [2.05, 1.12, 45.64], [0.13, 0.01, 44.16], [0.13, 2.23, 41.33], [2.05, 1.12, 40.0], [0.13, 0.02, 38.46], [0.13, 2.23, 37.12], [2.03, 1.1, 34.3], [-1.8, 3.32, 32.82], [0.11, 2.21, 31.33]], "relaxed_positions_A": [[1.92, 1.11, 6.61], [0.01, 0.0, 8.18], [0.0, 2.22, 9.75], [1.92, 1.11, 12.78], [0.0, 0.0, 14.36], [0.0, 2.21, 15.94], [1.92, 1.11, 19.0], [0.0, 0.0, 20.58], [0.0, 2.21, 22.16], [0.07, 0.02, 25.22], [0.07, 2.23, 26.78], [2.0, 1.11, 28.37], [0.12, 2.21, 47.13], [2.04, 1.11, 45.62], [0.12, 0.0, 44.14], [0.13, 2.22, 41.31], [2.04, 1.11, 39.98], [0.13, 0.01, 38.44], [0.13, 2.22, 37.1], [2.02, 1.11, 34.32], [-1.81, 3.32, 32.86], [0.11, 2.22, 31.39]], "largest_force_eV_per_A": 0.048}, "notes_on_the_results": {"warnings": ["The joined cell has rearranged, moving an atom of Se in SnSe₂ by 2.1 Å, and another search could end elsewhere.", "Alone, the slab of SnSe₂ has rearranged, moving an atom of Se by 2.2 Å, much as in the joined cell. Its bare levels are that slab's, and the work is measured against it."]}, "run_times": ["structure search with the learned potential PET-MAD and D3 (22 atoms): 68 s on 16 vCPUs (AMD EPYC).", "r²SCAN+rVV10 potentials and edges of a bulk crystal in our DFT code (3 atoms): 5 s on 16 vCPUs (Intel Xeon).", "HSE06 band edges of a bulk crystal in our DFT code (3 atoms): 6 s on 16 vCPUs (AMD EPYC).", "r²SCAN+rVV10 relaxation of a slab in our DFT code, 3 runs (10 to 22 atoms): 20 to 126 s each on 16 vCPUs (AMD EPYC, Intel Xeon).", "r²SCAN+rVV10 single point of a slab in our DFT code, 3 runs (10 to 22 atoms): 30 to 84 s each on 16 vCPUs (Intel Xeon)."]}